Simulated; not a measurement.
{"property": "segregation of a dopant, solute or vacancy to a planar fault", "host": "AlSb", "host_structure": "zinc-blende", "fault": "intrinsic stacking fault on (1 1 1)", "guest": "Sc on a site of Al, neutral", "series": ["Guests on sites of Al at the intrinsic stacking fault on (1 1 1) in zinc-blende AlSb"], "definition": "A segregation energy is that of the cell with the guest at a site, less that with it at the reference, 13.8 Å from the fault's middle. A negative one means that the fault binds the guest. The record is for this charge alone, which needn't be the stable one.", "method": "r²SCAN in VASP 6.6.1, with plane waves and PAW, in a fixed periodic cell of 192 sites, in which the faults lie 29 Å apart and the guest 15.1 Å from its images. The learned potential PET-MAD, which knows no charge, relaxed 20 starts, with the guest or its neighbours pushed off each site. r²SCAN relaxed every atom, from each ideal site, shaken and without symmetry. It took the PAW files Sb_GW, Al and Sc_sv, and our own optimiser moved the atoms. Any Bader charges are critic2's, on VASP's grid, and any moments are within the PAW spheres. The plane waves had a cutoff of 350 eV, with Gaussian smearing of 0.01 eV, and energies are taken to zero width. The k-mesh was 2×2×1, shifted off Γ. Each final structure was run with and without spin, unless it had closed shells and a gap of over 0.4 eV, and the lower state kept. HSE06 and PBEsol repeated the main sites as single points on r²SCAN's structures, at 350 and 350 eV. The structures were scaled by 0.998 for PBEsol, which brings the pure host to that functional's own volume. HSE06 began from r²SCAN's spin, at the one k-point (¼, ¼, ¼) and with a coarser grid for the orbitals, and its energies add r²SCAN's change from those to its own mesh and grid. There is no spin–orbit coupling, and no vibration or temperature. Neighbours are listed out to 3.26 Å, or to 1.22 times the nearest one's distance if that is more. The clean fault's and the perfect crystal's values are from smaller cells, with their own meshes and cutoffs.", "known_errors": "No segregation energy has been checked against a measurement. Wider or longer cells moved ten guests' energies by 0.003 eV (3%) on average, and at most by 0.019. A search with about three times the starts, and harder shakes, changed one of 32 cases drawn at random by over 0.01 eV: an interstitial H, by 0.08. None of those guests had a lone pair. Any checks and tests that are quoted were made in another program, our DFT code, on like cells. On 33 cases in semiconductors, the two programs' segregation energies differed on average by 0.005 eV (2%) in r²SCAN and 0.004 (2%) in HSE06, and at most by 0.04 of 1.5 eV.", "segregation_energy_on_the_site_nearest_the_fault's_middle_eV": {"r2SCAN": -0.075, "HSE06": -0.068, "PBEsol": -0.07}, "agreement": "The methods agree on the sign. They span 0.007, or 10% of their mean size.", "sites": [{"height_ang": 0.45, "segregation_energy_eV": {"r2SCAN": -0.075, "HSE06": -0.068, "PBEsol": -0.07}, "r2SCAN": {"without_the_guest": {"stacking": "hexagonal", "neighbours_ang": "3 Sb at 2.679, 1 Sb at 2.688"}, "neighbours_ang": "3 Sb at 2.822, 1 Sb at 2.830", "move_off_the_site_ang": 0.05, "bader_charge_e": 1.6, "gap_on_a_mesh_that_misses_the_band_edges_eV": 1.58}}, {"height_ang": -3.14, "segregation_energy_eV": {"r2SCAN": -0.04, "HSE06": -0.038, "PBEsol": -0.041}, "r2SCAN": {"without_the_guest": {"stacking": "hexagonal", "neighbours_ang": "3 Sb at 2.678, 1 Sb at 2.688"}, "neighbours_ang": "1 Sb at 2.814, 3 Sb at 2.819", "move_off_the_site_ang": 0.01, "bader_charge_e": 1.6, "gap_on_a_mesh_that_misses_the_band_edges_eV": 1.61}}, {"height_ang": 4.03, "segregation_energy_eV": {"r2SCAN": -0.042}, "r2SCAN": {"without_the_guest": {"stacking": "cubic", "neighbours_ang": "4 Sb at 2.676"}, "neighbours_ang": "3 Sb at 2.819, 1 Sb at 2.833", "move_off_the_site_ang": 0.07, "bader_charge_e": 1.6, "gap_on_a_mesh_that_misses_the_band_edges_eV": 1.55}}, {"height_ang": 11.17, "segregation_energy_eV": {"r2SCAN": 0.0}, "r2SCAN": {"without_the_guest": {"stacking": "cubic", "neighbours_ang": "4 Sb at 2.676"}, "neighbours_ang": "4 Sb at 2.817", "move_off_the_site_ang": 0.01, "bader_charge_e": 1.6, "gap_on_a_mesh_that_misses_the_band_edges_eV": 1.58}}, {"height_ang": -13.85, "role": "the reference", "stands_at_eV": 0.0, "r2SCAN": {"without_the_guest": {"stacking": "cubic", "neighbours_ang": "4 Sb at 2.676"}, "neighbours_ang": "4 Sb at 2.817", "move_off_the_site_ang": 0.01, "bader_charge_e": 1.6, "gap_on_a_mesh_that_misses_the_band_edges_eV": 1.58}}], "change_in_the_fault's_energy_for_each_percent_of_those_sites_mJ_per_m2": {"about": "It's an estimate for dilute guests spread at random, with no segregation. One part sums the energies on the 3 atomic planes of Al nearest the fault, and is uncertain by about 0.1, from the reference alone. The other is from the fault's own stress, as each per cent changes the lattice by +0.074%, taken as alike along all axes.", "r2SCAN": -1.1, "its_parts": {"from_the_sites": -1.5, "from_the_lattice": 0.4}}, "relaxation_volume_at_the_reference_from_the_cell's_pressure_r2SCAN_ang3": 13.1, "clean_fault_r2SCAN": {"energy_mJ_per_m2": 29.4, "expansion_along_the_normal_ang": 0.032, "volume_for_each_site_ang3": 29.55}, "perfect_crystal_r2SCAN": {"space_group": "F-43m (216)", "unstrained_cell_to_which_the_indices_refer": {"a_ang": 6.181, "b_ang": 6.181, "c_ang": 6.181, "alpha": 90.0, "beta": 90.0, "gamma": 90.0}, "bulk_modulus_at_fixed_shape_and_sites_GPa": 56, "unstrained_gap_on_its_own_denser_mesh_eV": 1.49}, "structures_r2SCAN": {"about": "The atoms are those nearest the guest, in Å from it, with z along the fault's normal.", "cell_ang": [[13.112, -7.57, 0.0], [0.0, 15.14, 0.0], [0.0, 0.0, 28.58]], "at_a_height_of_0.45_ang": ["Sc 0.000 0.000 0.000", "Sb -2.315 -1.338 -0.902", "Sb 0.001 2.674 -0.903", "Sb 2.316 -1.337 -0.903", "Sb 0.001 -0.001 2.830", "Al -2.213 -1.279 -3.570", "Al 0.001 2.556 -3.571", "Al 2.215 -1.279 -3.571", "Sb 0.000 -0.001 -4.414", "Al -2.203 3.827 0.047", "Al 2.205 3.827 0.047", "Al -4.416 -0.006 0.047", "Al 4.418 -0.006 0.047", "Al -2.212 -3.824 0.047", "Al 2.214 -3.823 0.047", "Al -2.196 -1.269 3.657", "Al 0.002 2.537 3.657", "Al 2.199 -1.269 3.657"], "at_the_reference": ["Sc 0.000 0.000 0.000", "Sb -2.296 1.327 -0.948", "Sb 2.297 1.326 -0.949", "Sb 0.001 -2.652 -0.949", "Sb 0.001 0.001 2.818", "Al -2.199 -3.821 -0.009", "Al -4.408 0.005 -0.009", "Al 2.202 -3.820 -0.009", "Al -2.207 3.817 -0.009", "Al 2.210 3.816 -0.008", "Al 4.410 0.005 -0.008", "Al -2.203 -1.272 3.603", "Al 2.206 -1.272 3.603", "Al 0.002 2.546 3.603", "Al -2.209 1.277 -3.611", "Al 0.002 -2.552 -3.611", "Al 2.212 1.277 -3.611"]}, "run_times": ["r²SCAN relaxation of the perfect crystal, in VASP (2 atoms): 139 s on 16 vCPUs (AMD EPYC).", "r²SCAN relaxation of a fault, with single points of it and of the perfect crystal, in VASP (16 atoms): 606 s on 32 vCPUs (AMD EPYC).", "a search of a guest's sites and forms on the learned potential PET-MAD (192 atoms): 107 s on 16 vCPUs (AMD EPYC).", "r²SCAN runs of the wide cell without a guest, in VASP, 2 runs (192 atoms): 1,131 to 4,555 s each on 32 vCPUs (AMD EPYC, Intel Xeon).", "r²SCAN relaxation and single point of a guest at one site, in VASP, 5 runs (192 atoms): 1,970 to 3,052 s each on 32 vCPUs (AMD EPYC, Intel Xeon).", "HSE06 single points on r²SCAN's structures, in VASP, 3 runs (192 atoms): 2,739 to 2,970 s each on 32 vCPUs (AMD EPYC).", "PBEsol search for the perfect crystal's volume, in VASP (2 atoms): 26 s on 16 vCPUs (AMD EPYC).", "PBEsol single points on r²SCAN's structures, in VASP, 3 runs (192 atoms): 303 to 393 s each on 32 vCPUs (AMD EPYC, Intel Xeon)."]}